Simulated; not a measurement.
{"title": "Ordered monolayers of R–SH (R = benzyl) on bare Al(111)", "method": "Plane-wave PAW DFT in VASP 6.6.1, at 0 K with no vibrations. rev-vdW-DF2 relaxed the structures, and r²SCAN+rVV10, optB88-vdW and BEEF-vdW are single points on those. The three vdW-DFs use VASP's recommended PAW datasets at 500 eV, and r²SCAN+rVV10 harder ones at 600 eV. The single points have real-space projectors, a dipole correction and on a metal a finer mesh of k-points than the relaxations. Smearing is Gaussian, of 0.15 eV on a metal and otherwise 0.03, and energies are extrapolated to none. At each density, rigid molecules with extended chains were packed from random starts, the learned potential PET-MAD-S with D3 relaxed and varied the best of those, and DFT relaxed the lowest few. The free molecule is the lowest of up to four conformers, with its chain extended.", "known_errors": "This kind of calculation missed our marks against measured monolayers, each of which was compared at its measured density, or else at the one with the lowest energy per molecule. For 33 layers the change of work function was off by 0.5 to 0.6 eV (69 to 87%, by the functional), mostly too negative, which is about as poor as guessing one value. Only 8 of those were measured from a clean face, and there rev-vdW-DF2 was off by 0.4 eV (56%). The tilts of 22 were off by 23° (109%), mostly too large. The thicknesses of 13 were off by 18%, and the densities of 18 by 19%, both mostly too small. The energies are unchecked. A second, harder search of 55 random layers found a packing over 0.1 eV lower for 3 of them, by up to 0.3 eV (16%). It moved their changes of work function, which depend strongly on the packing, by about 0.14 eV (12%) on average, and by up to 1.6 eV. Finer k-points moved 16 layers' energies by at most 0.02 eV (0.3% on average). The layer is a perfect crystal with at most three molecules in its cell, on a flat face. So small a cell can space the heads unevenly, which overstates a layer's crowding. A real layer has disordered chains, domains and pinholes, and may rebuild the face, as thiolates do on Cu, Ag and Au by binding adatoms. The search started from the stated form of the head, with acidic protons free to move, so another form may be lower. No barrier to forming the layer, or to its falling apart, was calculated. The energies leave out the entropy that a gas loses on binding, and any solvent, so they don't by themselves say which density forms. ", "face": {"name": "bare Al(111)", "made": "The slab was cut from the bulk crystal, with 4 atomic layers. The lowest 2 are held at the bulk's places. It keeps the lattice constants of r²SCAN+rVV10, and was relaxed again in each layer's own cell.", "known_error": "This slab is thin: in single points with six more planes, three layers bound 0.05 to 0.14 eV (3 to 4%) more weakly, and their changes of work function were up to 0.1 eV (8%) more negative."}, "molecule": {"formula": "C₇H₈S", "smiles": "SCc1ccccc1", "R": "benzyl"}, "equation": "R–SH → RS* + ½ H₂", "notation": "* marks what is on the face, and a negative energy is downhill from the clean face and the gas. A tilt is from the face's normal, and the thickness runs from the clean face's highest atom to each molecule's highest, both other than H, and is averaged over the cell's molecules. The change of work function is that of the vacuum level over the face, against that under the slab.", "layers": [{"molecules_per_nm²": 4.84, "area_per_molecule_Å²": 20.7, "molecules_in_the_cell": 2, "k_points": "5×8", "energy_of_the_equation_per_molecule_eV": {"rev-vdW-DF2": -1.54, "r²SCAN+rVV10": -1.52, "optB88-vdW": -1.73, "BEEF-vdW": -1.2}, "energy_per_area_in_rev-vdW-DF2_eV_per_nm²": -7.5, "change_of_work_function_eV": {"rev-vdW-DF2": -0.76, "r²SCAN+rVV10": -0.85, "optB88-vdW": -0.7, "BEEF-vdW": -0.7}, "work_function_of_the_clean_slab_eV": {"rev-vdW-DF2": 4.27, "r²SCAN+rVV10": 4.18, "optB88-vdW": 4.23, "BEEF-vdW": 4.29}, "tilt_of_each_tail_degrees": [16, 15], "thickness_Å": 7.4, "each_molecule's_bonds_to_the_face_Å": ["S–Al 2.43, S–Al 2.47", "S–Al 2.46, S–Al 2.46"], "packings_relaxed_with_the_potential": 80, "DFT's_other_packings_above_it_eV_per_molecule": [0.07, 0.08]}, {"molecules_per_nm²": 4.15, "area_per_molecule_Å²": 24.1, "molecules_in_the_cell": 2, "k_points": "4×9", "energy_of_the_equation_per_molecule_eV": {"rev-vdW-DF2": -1.56, "r²SCAN+rVV10": -1.53, "optB88-vdW": -1.74, "BEEF-vdW": -1.31}, "energy_per_area_in_rev-vdW-DF2_eV_per_nm²": -6.5, "change_of_work_function_eV": {"rev-vdW-DF2": -0.75, "r²SCAN+rVV10": -0.83, "optB88-vdW": -0.7, "BEEF-vdW": -0.69}, "work_function_of_the_clean_slab_eV": {"rev-vdW-DF2": 4.23, "r²SCAN+rVV10": 4.15, "optB88-vdW": 4.21, "BEEF-vdW": 4.27}, "tilt_of_each_tail_degrees": [26, 24], "thickness_Å": 7.2, "each_molecule's_bonds_to_the_face_Å": ["S–Al 2.44, S–Al 2.46", "S–Al 2.40, S–Al 2.46"], "packings_relaxed_with_the_potential": 75, "DFT's_other_packings_above_it_eV_per_molecule": [0.12, 0.14]}, {"molecules_per_nm²": 3.63, "area_per_molecule_Å²": 27.6, "molecules_in_the_cell": 1, "k_points": "7×8", "energy_of_the_equation_per_molecule_eV": {"rev-vdW-DF2": -1.59, "r²SCAN+rVV10": -1.55, "optB88-vdW": -1.76, "BEEF-vdW": -1.33}, "energy_per_area_in_rev-vdW-DF2_eV_per_nm²": -5.8, "change_of_work_function_eV": {"rev-vdW-DF2": -0.7, "r²SCAN+rVV10": -0.77, "optB88-vdW": -0.66, "BEEF-vdW": -0.63}, "work_function_of_the_clean_slab_eV": {"rev-vdW-DF2": 4.25, "r²SCAN+rVV10": 4.17, "optB88-vdW": 4.23, "BEEF-vdW": 4.29}, "tilt_of_each_tail_degrees": [46], "thickness_Å": 6.4, "each_molecule's_bonds_to_the_face_Å": ["S–Al 2.44, S–Al 2.44"], "packings_relaxed_with_the_potential": 61, "DFT's_other_packings_above_it_eV_per_molecule": [0.03, 0.04]}], "between_the_densities": {"molecules_per_nm²_with_the_lowest_energy_per_molecule": {"rev-vdW-DF2": 3.63, "r²SCAN+rVV10": 3.63, "optB88-vdW": 3.63, "BEEF-vdW": 3.63}, "one_density_is_within_0.05_eV_of_the_lowest_in_every_method": true, "energy_of_each_added_molecule_eV": {"from 3.63 to 4.15 per nm²": {"rev-vdW-DF2": -1.4, "r²SCAN+rVV10": -1.4, "optB88-vdW": -1.6, "BEEF-vdW": -1.2}, "from 4.15 to 4.84 per nm²": {"rev-vdW-DF2": -1.4, "r²SCAN+rVV10": -1.5, "optB88-vdW": -1.7, "BEEF-vdW": -0.5}}, "note": "An added molecule's energy is a small difference between two layers, which magnifies their errors several times."}, "structure_of_one_layer": {"molecules_per_nm²": 4.15, "cell_Å": [[-9.871, -2.442, 0.0], [0.0, -4.885, 0.0], [0.0, 0.0, 30.0]], "atoms_Å": ["Al -2.82 -3.26 1.00 held", "Al -1.41 -4.07 3.30 held", "Al -0.05 0.01 5.62", "Al -8.45 -3.23 7.88", "Al 0.00 -3.26 1.00 held", "Al -8.46 -6.51 3.30 held", "Al -7.07 -2.42 5.59", "Al -5.66 -3.25 7.81", "Al -1.41 -0.81 1.00 held", "Al 0.00 -1.63 3.30 held", "Al -8.48 -4.90 5.60", "Al -7.11 -5.67 8.10", "Al -7.05 -5.70 1.00 held", "Al -5.64 -1.63 3.30 held", "Al -4.22 -2.43 5.60", "Al -2.90 -3.32 7.97", "Al -8.46 -3.26 1.00 held", "Al -7.05 -4.07 3.30 held", "Al -5.66 -4.92 5.67", "Al -4.26 -5.71 8.22", "Al -5.64 -3.26 1.00 held", "Al -4.23 -4.07 3.30 held", "Al -2.83 -4.91 5.64", "Al -1.48 -0.86 8.26", "Al -4.23 -5.70 1.00 held", "Al -2.82 -1.63 3.30 held", "Al -1.37 -2.43 5.81", "Al -0.04 -3.34 8.20", "S -0.46 -2.00 10.19", "C -1.76 -2.77 11.30", "C -1.18 -3.09 12.65", "C -1.56 -2.35 13.77", "C -1.04 -2.66 15.03", "C -0.13 -3.71 15.18", "C 0.25 -4.45 14.05", "C -0.27 -4.15 12.80", "H -2.12 -3.67 10.77", "H -2.59 -2.04 11.37", "H -2.28 -1.54 13.67", "H -1.34 -2.07 15.90", "H 0.28 -3.95 16.16", "H 0.94 -5.29 14.16", "H 0.03 -4.74 11.93", "S -5.82 -5.98 10.10", "C -6.07 -4.58 11.33", "C -5.63 -5.00 12.69", "C -6.32 -6.01 13.38", "C -5.92 -6.39 14.66", "C -4.83 -5.77 15.27", "C -4.14 -4.77 14.59", "C -4.54 -4.39 13.31", "H -7.16 -4.37 11.28", "H -5.52 -3.70 10.97", "H -7.17 -6.50 12.90", "H -6.46 -7.19 15.19", "H -4.52 -6.07 16.28", "H -3.28 -4.27 15.06", "H -4.01 -3.59 12.79"]}, "run_times": ["rev-vdW-DF2 relaxation of a molecule in VASP, with the learned potential PET-MAD-S choosing the steps, 2 runs (16 atoms): 227 to 473 s each on 32 vCPUs (AMD EPYC).", "single points of a molecule in VASP, in rev-vdW-DF2, optB88-vdW, BEEF-vdW (16 atoms): 255 s on 32 vCPUs (AMD EPYC).", "single points of a molecule in VASP, in r²SCAN+rVV10 (16 atoms): 181 s on 32 vCPUs (AMD EPYC).", "rev-vdW-DF2 relaxation of a molecule in VASP, with the learned potential PET-MAD-S choosing the steps (2 atoms): 160 s on 8 vCPUs (AMD EPYC).", "single points of a molecule in VASP, in rev-vdW-DF2, optB88-vdW, BEEF-vdW (2 atoms): 206 s on 8 vCPUs (AMD EPYC).", "single points of a molecule in VASP, in r²SCAN+rVV10 (2 atoms): 183 s on 8 vCPUs (AMD EPYC).", "search over packings with the learned potential PET-MAD-S and D3, 2 runs (54 to 58 atoms): 234 to 474 s each on 32 vCPUs (AMD EPYC, Intel Xeon).", "rev-vdW-DF2 relaxation in VASP, with the learned potential PET-MAD-S choosing the steps, 6 runs (54 to 58 atoms): 457 to 1,522 s each on 32 vCPUs (AMD EPYC, Intel Xeon).", "rev-vdW-DF2 relaxation in VASP, with the learned potential PET-MAD-S choosing the steps, 12 runs (16 to 31 atoms): 341 to 730 s each on 16 vCPUs (AMD EPYC, Intel Xeon).", "single points in VASP, in rev-vdW-DF2, optB88-vdW, BEEF-vdW, 4 runs (54 to 58 atoms): 667 to 1,269 s each on 32 vCPUs (AMD EPYC, Intel Xeon).", "single points in VASP, in rev-vdW-DF2, optB88-vdW, BEEF-vdW, 8 runs (16 to 31 atoms): 315 to 906 s each on 16 vCPUs (AMD EPYC, Intel Xeon).", "single points in VASP, in r²SCAN+rVV10, 6 runs (16 to 58 atoms): 565 to 1,408 s each on 32 vCPUs (AMD EPYC, Intel Xeon).", "single points in VASP, in rev-vdW-DF2, with spin, 2 runs (54 to 58 atoms): 464 to 480 s each on 32 vCPUs (Intel Xeon).", "search over packings with the learned potential PET-MAD-S and D3 (31 atoms): 136 s on 16 vCPUs (Intel Xeon).", "single points in VASP, in rev-vdW-DF2, with spin (31 atoms): 272 s on 16 vCPUs (AMD EPYC)."]}